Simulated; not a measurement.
{"formula": "AgSeO4", "space_group": "Pnma", "property": "effective masses", "method": {"name": "r²SCAN without spin–orbit coupling or phonons, as the bare bands' conductivity masses, averaged over each edge's carriers at 300 K", "program": "The DFT code and BoltzTraP2 26.3.1"}, "notes": ["A carrier's mass is the harmonic mean over directions.", "The distance to the next band is the least at one k-point, among the states within 0.1 eV of the edge.", "The moments are held in their order, which a real crystal may have lost at 300 K. Another order, even of nearly the same energy, can halve or double a heavy mass.", "Coordinates of k are in the reciprocal axes of the conventional cell.", "The remaining notes are on the crystal's structure and ground state.", "r²SCAN can choose the wrong magnetic order, or give one to a crystal that really has none."], "caution": "Some of these results are doubtful; see the notes after them.", "values": {"electron_mass_mₑ": 3.9, "electron_masses_by_direction_mₑ": {"along b": 2.8, "along c": 4.0, "along a": 5.8}, "electron_density_of_states_mass_mₑ": 5.5, "effective_density_of_conduction_states_at_300_K_per_cm3": 3.2e+20, "conduction_bottom_at": "zone-boundary point k = (0, 0.5, 0)", "distance_to_the_next_conduction_band_of_its_spin_eV": 0.0, "hole_mass_mₑ": 1.8, "hole_masses_by_direction_mₑ": {"along b": 1.4, "along c": 1.9, "along a": 2.3}, "hole_density_of_states_mass_mₑ": 2.2, "effective_density_of_valence_states_at_300_K_per_cm3": 8e+19, "valence_top_at": "Γ", "distance_to_the_next_valence_band_of_its_spin_eV": 0.22}, "structure": {"cell": {"a": 9.139, "b": 7.383, "c": 5.261}, "sites": [["Ag", "4a", 0, 0, 0], ["Se", "4c", 0.1892, 0.25, 0.4499], ["O", "4c", 0.1296, 0.25, 0.7395], ["O", "4c", 0.3762, 0.25, 0.4394], ["O", "8d", 0.1454, 0.0603, 0.3023]], "relaxed_in": "r²SCAN", "starting_structure": "a guess, made by putting other elements into another crystal's structure, and relaxing or resizing it with learned potentials"}, "ground_state": {"method": "r²SCAN", "program": "dft", "energy_above_hull_meV_per_atom": 20, "magnetic_order": "antiferromagnetic"}, "notes_on_the_results": {"notes": ["The gap of these bands, 0.50 eV, is well under HSE06's, 2.03, so their edges may be other states than the real ones, or have other shapes.", "The remaining notes are on the crystal's structure and ground state.", "Learned potentials relaxed some other structures of this formula and put them higher, and DFT didn't calculate them, so one may still be lower.", "Without a U, the gap in r²SCAN of a compound with moments on an open d shell can be several times too narrow."], "on_the_method": {"known_error": "We have no test on magnets or on bands as narrow as its electrons', whose masses depend strongly on the functional, and whose real carriers often hop as small polarons."}}, "run_times": {"this_property": ["r²SCAN single point with band energies, 6 runs (24 atoms, 128 k-points, spin-polarised): from 19 s (bands at 46 k-points) to 67 s (bands at 320 k-points) on 16 vCPUs (AMD EPYC), summing to 4.7 min.", "BoltzTraP2, band interpolation and Boltzmann transport (24 atoms, 12 bands, 578 irreducible k-points): 32 s on 4 vCPUs (AMD EPYC).", "Together these used 77 vCPU-minutes."]}}